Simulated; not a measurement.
{"reaction": "Al(CH3CH(CH3)O)(CH3)2 + HCl → Al(CH3CH(CH3)O)(CH3)Cl + CH4", "what": "Protolysis in the gas: the Cl of HCl takes the place of CH3 on Al, and that leaves with its H.", "abbreviations": {"CH3CH(CH3)O": "isopropoxide"}, "about": "One reaction of two uncharged molecules in the gas. The first is a precursor for atomic layer or chemical vapour deposition, a fragment of one or the product of its earlier exchanges, and the other a co-reactant, etchant, by-product or radical that it may meet. Such reactions run where doses overlap, and are only analogues of those on a surface. The reaction was listed by rule, so the same pair may react faster in another way, and its molecules may never have been made. Each is taken as a monomer, though some, such as BH3 and many of Al's, dimerise. Formulas show which atoms are joined, and no multiple bonds.", "method": {"program": "PySCF 2.15.1, in Gaussian basis sets with density fitting. Elements beyond Kr have scalar-relativistic core potentials, and lighter ones no relativity.", "search": "The learned potential OrbMol-v2 searched each molecule's shapes, conformers and spins. It sought the path from random guesses with the bonds half made, and by drawing the free molecules together, and followed each saddle down on both sides. Isomers of one complex are taken to interconvert freely.", "structures": "The lowest few forms of each molecule and the lowest path's saddles were relaxed in ωB97X-D3(BJ), in def2-TZVP with def2-SVP on C and H. So were that path's intermediates, and the reactants' complex and the deepest one where the potential binds them by over 34 kJ/mol, in one whole spin. That functional also gave the harmonic vibrations (by finite differences), the dipoles, the Mayer bond orders and the Hirshfeld charges, whose free atoms are spherical, spin-restricted Hartree–Fock ones.", "energies": "Single points on those structures in def2-TZVPD, with no counterpoise correction. ωB97M-V is the main method, and each molecule has the spin that is lowest in it. Open shells are unrestricted, and so is a singlet saddle, pair's complex or molecule with a partly filled d shell, where ωB97X-D3(BJ) finds that lower. Those states were tested for stability only in that functional, from which the others start. The d⁰ molecules of Cr, Ru and Os were tested too, unless a doubt says otherwise, but are taken as open shells only where all four functionals prefer that by 8 kJ/mol or more, since exact exchange favours it. Other singlet molecules are restricted and untested. r²SCAN has no exact exchange, and usually puts barriers too low. Spin–orbit coupling is left out, but for the levels of free O, OH and halogen atoms, which are from separate first-order PBE0 runs in our DFT code.", "CCSD(T)": "On restricted Hartree–Fock orbitals with a frozen core, in def2-TZVPP, plus MP2's change on going to def2-QZVPP. It isn't extrapolated to a complete basis. Transition metals' outer s and p shells, and the d shells of Ga to Br and In to I, are correlated in these valence bases with no counterpoise correction, which overbinds their saddles and complexes (by up to 26 kJ/mol, or 39%, in a few tests in MP2).", "thermal_terms": "Ideal gases at 1 bar, of rigid rotors with unscaled harmonic vibrations, each in one conformer. The entropy of modes under about 100 cm⁻¹ is damped by Grimme's formula. All the methods share these terms.", "rates": "Transition-state theory from the free reactants over each saddle, with Eckart's tunnelling. That is in series with their meeting, as hard spheres 5 Å across, and with the products' parting, by detailed balance with such a meeting (or for a single product, with its falling apart at kT/h). They're forward rates, in the limit of high pressure, with any complex in a steady state. An error of 10 kJ/mol changes one eightfold at 300 °C. The shared entropies' error can be tenfold too, and isn't in the spread."}, "known_errors": ["Against measurements on small molecules, ωB97M-V missed three of our five marks. Its reaction enthalpies are off by 7 kJ/mol on average (8%) in 27 cases with no transition metal, which passed, and by 20 (24%) in 14 with one, which missed. Its 16 rates of abstraction are off threefold on average, which passed. Its 12 other rates are off twentyfold, and their changes between like cases by 106%, which missed. The worst are its only two of transition metals: Ti(NMe2)4 with NH3 is ten million times too slow, for no known reason, and Fe(CO)4 with H2, which changes spin, 20,000 times too fast. Its 20 activation energies are off by 7 kJ/mol (42%), which missed. In that order CCSD(T), which lacks that Ti case, is off by 6%, 16%, elevenfold, eightfold and 21%. Four more cases have no calculated rate. Nearly all the rates are of silanes and germanes, and none is of Mo, W, Ru, Rh or Ir, nor of an exchange between centres, a silylation, an addition to an oxo or a transfer of O.", "In 47 random cases with a rate, most of them small, a separate search from other random starts gave one over ten times higher in 1 (2%), by 300,000 times, and over ten times lower in 2.", "DFT refines only the potential's lowest saddle for a stage, unless that fails. "], "molecules": {"Al(CH3CH(CH3)O)(CH3)2": {"spin": "singlet", "reacting_bonds": ["Al–C 1.95 Å, order 1.08"], "charges_e": ["Al +0.61"], "dipole_D": 0.99, "symmetry_number": 1}, "HCl": {"spin": "singlet", "reacting_bonds": ["H–Cl 1.28 Å, order 0.99"], "dipole_D": 1.26, "symmetry_number": 1}, "Al(CH3CH(CH3)O)(CH3)Cl": {"spin": "singlet", "reacting_bonds": ["Al–Cl 2.11 Å, order 1.14"], "charges_e": ["Al +0.60"], "dipole_D": 1.15, "symmetry_number": 1}, "CH4": {"spin": "singlet", "reacting_bonds": ["H–C 1.10 Å, order 1.00"], "dipole_D": 0.0, "symmetry_number": 12}}, "reaction_enthalpy_at_298_K_kJ_mol": {"ωB97M-V": -167.1, "PW6B95-D3(BJ)": -172.2, "PBE0-D3(BJ)": -167.0, "r²SCAN-D4": -171.8, "CCSD(T)": -167.6, "range": "5.2 kJ/mol, 3% of their mean size", "signs": "agree"}, "of_which_zero_point_kJ_mol": 12.2, "reaction_entropy_at_298_K_J_mol_K": -29.3, "ωB97M-V_reaction_free_energy_at_1_bar_kJ_mol": {"100 °C": -156.4, "200 °C": -153.6, "300 °C": -150.7, "400 °C": -147.6}, "paths": [{"whole_spin": "singlet", "tries": 208, "path": "The lowest found. A lower one may exist.", "stages": [{"saddle_between": "the reactants' complex and the products' complex, by descents on the potential, whose saddle is like this one", "imaginary_mode_cm-1": "639i", "enthalpy_over_the_free_reactants_at_298_K_kJ_mol": {"ωB97M-V": 7.6, "PW6B95-D3(BJ)": 3.5, "PBE0-D3(BJ)": -6.7, "r²SCAN-D4": -12.2, "CCSD(T)": 12.8, "range": "25.0 kJ/mol, 292% of their mean size", "signs": "differ"}, "of_which_zero_point_kJ_mol": 2.0, "entropy_at_298_K_J_mol_K": -158.2, "parting": ["Al–C 2.04 Å, order 0.84", "H–Cl 1.42 Å, order 0.65"], "forming": ["Al–Cl 2.50 Å, order 0.43", "H–C 1.66 Å, order 0.20"], "charge_on_the_first_reactants_atoms_e": -0.04, "structure_Å": "Al 0.00 0.00 0.00; C 1.47 0.59 -1.11; H 1.17 0.65 -2.17; H 1.84 1.59 -0.80; H 2.32 -0.11 -1.05; C 0.20 0.21 2.02; H -0.56 0.46 2.78; H 0.42 -0.86 2.21; H 1.11 0.79 2.25; C -3.36 -1.59 -0.65; H -3.50 -0.51 -0.82; H -3.25 -2.07 -1.63; H -4.26 -1.98 -0.16; C -2.11 -1.84 0.20; H -2.25 -1.33 1.17; C -1.89 -3.33 0.46; H -0.99 -3.48 1.08; H -2.75 -3.77 0.98; H -1.74 -3.86 -0.49; O -0.98 -1.31 -0.46; Cl -1.58 1.92 0.25; H -0.88 1.23 1.27"}]}], "rates": {"°C": [100, 200, 300, 400], "log10_rate_constant_cm3_per_molecule_and_s": {"ωB97M-V": [-15.6, -15.3, -15.0, -14.8], "PW6B95-D3(BJ)": [-15.1, -14.8, -14.6, -14.5], "PBE0-D3(BJ)": [-13.7, -13.8, -13.8, -13.7], "r²SCAN-D4": [-13.0, -13.2, -13.3, -13.3], "CCSD(T)": [-16.4, -15.9, -15.5, -15.2], "range": [3.4, 2.7, 2.2, 1.9]}, "ωB97M-V_log10_chance_per_collision": [-6.3, -6.0, -5.7, -5.6], "ωB97M-V_limited_at_300_°C_by": "a saddle", "ωB97M-V_tunnelling_factor_at_the_highest_saddle": [1.3, 1.2, 1.1, 1.1]}, "run_times": ["search over shapes, conformers and spins, with the learned potential OrbMol-v2, 4 runs (2 to 20 atoms): 9 to 94 s each on 4 vCPUs (AMD EPYC, Intel Xeon).", "ωB97X-D3(BJ) relaxations and vibrations, and single points in four functionals, in PySCF, 2 runs (17 to 20 atoms): 726 to 980 s each on 8 vCPUs (AMD EPYC, Intel Xeon).", "ωB97X-D3(BJ) relaxations and vibrations, and single points in four functionals, in PySCF, 2 runs (2 to 5 atoms): 8 to 15 s each on 4 vCPUs (AMD EPYC).", "search for a reaction's path, with the learned potential OrbMol-v2, 2 runs (22 atoms): 673 to 715 s each on 16 vCPUs (Intel Xeon).", "ωB97X-D3(BJ) saddle search and vibrations, and single points in four functionals, in PySCF (22 atoms): 1,608 s on 8 vCPUs (Intel Xeon).", "CCSD(T) in a triple-zeta basis, and MP2 in that and a quadruple-zeta one, in PySCF (22 atoms): 3,410 s on 32 vCPUs (Intel Xeon).", "CCSD(T) in a triple-zeta basis, and MP2 in that and a quadruple-zeta one, in PySCF, 2 runs (17 to 20 atoms): 1,510 to 2,099 s each on 16 vCPUs (AMD EPYC, Intel Xeon).", "CCSD(T) in a triple-zeta basis, and MP2 in that and a quadruple-zeta one, in PySCF, 2 runs (2 to 5 atoms): 4 to 7 s each on 4 vCPUs (AMD EPYC)."]}